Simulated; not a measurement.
{"series": "Adsorption of AlMe2Cl on bixbyite In₂O₃(111)", "what_changes": "how the surface is ended", "about": "These values are gathered from the members' own records, and the series may have further members that aren't given here. A pair of members is compared in the methods that have both. The methods disagree on it if two put it in opposite orders, each by more than any stated margin, and it's otherwise too close to tell if one is within that margin. Signs are counted likewise. A percentage is null where the mean size is within the margin. Agreement between methods doesn't show that they're right.", "quantities": [{"quantity": "adsorption energy, in eV", "methods_and_checks": ["Plane-wave PAW DFT, with one adsorbate in a periodic slab's cell. A learned potential proposed the poses, r²SCAN+rVV10 relaxed the best, and the other functionals took its lowest structure, which they relaxed again on metals and left as it was elsewhere, so another form may be lower in them. Each value is for the lowest structure found in which the adsorbate stays whole, counted from the clean slab and the free adsorbate, and is negative for binding. A member that reacted in every start, or in effect in its lowest structure, is missing. Reactions weren't searched for and no barrier was calculated, so a member with no remark on a lower product may be only metastable too. Members can also differ in their cell, as each one's coverage shows, and unlike surfaces in their slab's thickness and in how fully they're ended."], "members": [{"member": "bare bixbyite In₂O₃(111)", "note": "0.6 per nm²; Al bonded to the surface's O at 1.80 Å; counted from the monomer, though its vapour can be largely dimers; its class is unchecked against measurements; its own record has a doubt", "r²SCAN+rVV10": -3.1, "rev-vdW-DF2": -2.68, "RPBE-D3": -2.5, "HSE06-D3": -3.19, "ωB97M-V": -3.18}, {"member": "fluorinated bixbyite In₂O₃(111), with 3.4 bridging F per nm²", "note": "0.6 per nm²; Al bonded to the surface's O at 1.84 Å; counted from the monomer, though its vapour can be largely dimers; the search also met a lower product of a reaction, at -3.01 eV in r²SCAN+rVV10; its class is unchecked against measurements", "r²SCAN+rVV10": -2.45, "rev-vdW-DF2": -2.03, "RPBE-D3": -1.82, "HSE06-D3": -2.5, "ωB97M-V": -2.45}, {"member": "fluorinated bixbyite In₂O₃(111), with 10.1 F per nm²", "note": "0.6 per nm²; Al bonded to the surface's F at 1.76 Å, with 1 In–F bond of the slab opened; counted from the monomer, though its vapour can be largely dimers; its class is unchecked against measurements", "r²SCAN+rVV10": -2.51, "rev-vdW-DF2": -2.15, "RPBE-D3": -1.9, "HSE06-D3": -2.52, "ωB97M-V": -2.52}, {"member": "hydroxylated bixbyite In₂O₃(111), with 3.4 bridging OH per nm²", "note": "0.6 per nm²; Al bonded to the surface's O at 1.81 Å; counted from the monomer, though its vapour can be largely dimers; the search also met a lower product of a reaction, at -2.85 eV in r²SCAN+rVV10; that product may have a partly filled band, so its energy may depend more than usual on the coverage; its class is unchecked against measurements; its own record has a doubt", "r²SCAN+rVV10": -2.72, "rev-vdW-DF2": -2.28, "RPBE-D3": -2.12, "HSE06-D3": -2.82, "ωB97M-V": -2.76}], "agreement": {"margin": 0.05, "all methods": {"on_each_member's_sign": {"agree": 4, "disagree": 0}, "on_each_pair's_order": {"agree": 5, "disagree": 0, "too_close_to_tell": 1}}, "rev-vdW-DF2 against r²SCAN+rVV10": {"on_each_member's_sign": {"agree": 4, "disagree": 0}, "on_each_pair's_order": {"agree": 6, "disagree": 0}, "mean_difference": 0.41, "mean_absolute_difference_as_percent_of_the_mean_size": 15.2, "mean_absolute_difference_in_changes_between_members_as_percent_of_their_mean_size": 11.1}, "RPBE-D3 against r²SCAN+rVV10": {"on_each_member's_sign": {"agree": 4, "disagree": 0}, "on_each_pair's_order": {"agree": 6, "disagree": 0}, "mean_difference": 0.61, "mean_absolute_difference_as_percent_of_the_mean_size": 22.6, "mean_absolute_difference_in_changes_between_members_as_percent_of_their_mean_size": 4.6}, "HSE06-D3 against r²SCAN+rVV10": {"on_each_member's_sign": {"agree": 4, "disagree": 0}, "on_each_pair's_order": {"agree": 5, "disagree": 0, "too_close_to_tell": 1}, "mean_difference": -0.0625, "mean_absolute_difference_as_percent_of_the_mean_size": 2.3, "mean_absolute_difference_in_changes_between_members_as_percent_of_their_mean_size": 14.4}, "ωB97M-V against r²SCAN+rVV10": {"on_each_member's_sign": {"agree": 4, "disagree": 0}, "on_each_pair's_order": {"agree": 6, "disagree": 0}, "mean_difference": -0.0325, "mean_absolute_difference_as_percent_of_the_mean_size": 1.2, "mean_absolute_difference_in_changes_between_members_as_percent_of_their_mean_size": 12.5}}}]}